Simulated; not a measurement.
{"formula": "La2Pd5Sn2", "space_group": "P4/mmm", "property": "orbital make-up of the electronic states", "method": {"name": "r²SCAN, with Löwdin's projections of the states", "program": "our DFT code", "known_error": "In our tests on 61 crystals, our DFT code and VASP agreed within 0.05 eV on a centre and 1 point on a share nine times in ten, but another choice of orbitals often changes a share by 10 to 60% of itself, and typically moves a centre by 0.1 eV, or by 0.3 for an early metal's d and 0.7 for a metal's p."}, "notes": ["Our DFT code projects the states on free atoms' orbitals, made orthogonal by Löwdin's method, and our own script averages over energy, so counts and shares are approximate.", "A shell's centre is the mean energy of the middle 80% of its filled states, over all its element's atoms, and its marks are the means around their 10% and 90% points. Its count includes its share of the bonds, so a formally empty shell has one too.", "Energies are from the Fermi level, and states are counted down to −12 eV, or −17 for La 5d, Sn 5s and Sn 5p. A shell may have gaps between its marks, so its centre is a mean and needn't be a level. Weight in a distant band can pull a mark far out, and the centre too.", "Densities of states are of both spins, and are converged to about 5%, except beside narrow peaks and in dips. Those at the Fermi level are averaged over about 0.1 eV, so beside a steep edge they take in its tail.", "The rest of the states lies in shells that aren't named, such as most elements' outer s, or in no orbital, as between the atoms. Most metals' empty p shells aren't projected on, so their neighbours' counts and shares take in part of that weight.", "The d shell of La is wide enough to take in part of the neighbours' states, so its weight in the filled states and at the Fermi level can be too high.", "The f shell of La is empty in the free atom, so its count is mixed in from other states, and its weight in the filled states and at the Fermi level depends much on the projection.", "These states are calculated without spin–orbit coupling, which would split Sn 5p."], "values": {"filled_shells": {"La 5d": {"electrons_per_atom": 2.0, "centre_eV": -2.62, "lower_mark_eV": -5.3, "upper_mark_eV": -0.3}, "La 4f": {"electrons_per_atom": 0.2, "centre_eV": -2.26, "lower_mark_eV": -4.0, "upper_mark_eV": -0.3}, "Pd 4d": {"electrons_per_atom": 9.3, "centre_eV": -3.0, "lower_mark_eV": -4.3, "upper_mark_eV": -1.7}, "Sn 5s": {"electrons_per_atom": 1.3, "centre_eV": -8.08, "lower_mark_eV": -9.3, "upper_mark_eV": -3.7}, "Sn 5p": {"electrons_per_atom": 2.9, "centre_eV": -2.92, "lower_mark_eV": -5.4, "upper_mark_eV": -0.4}}, "states_at_the_fermi_level_per_eV_per_atom": 0.47, "mean_states_per_eV_per_atom_in_ranges_from_the_fermi_level": {"−1.5 to 0 eV": 0.48, "−0.3 to 0 eV": 0.59, "0 to 0.3 eV": 0.34, "0 to 1.5 eV": 0.45}, "shares_at_the_fermi_level_percent": {"La 5d": 30, "Sn 5p": 25, "Pd 4d": 23, "La 4f": 3, "Sn 5s": 2, "the rest": 18}, "states_at_the_fermi_level_per_eV_per_atom_of_its_element": {"La 5d": 0.64, "La 4f": 0.06, "Pd 4d": 0.19, "Sn 5s": 0.032, "Sn 5p": 0.53}}, "structure": {"cell": {"a": 4.598, "c": 9.052}, "sites": [["La", "1a", 0, 0, 0], ["La", "1b", 0, 0, 0.5], ["Pd", "1c", 0.5, 0.5, 0], ["Pd", "4i", 0, 0.5, 0.2066], ["Sn", "2h", 0.5, 0.5, 0.344]], "relaxed_in": "r²SCAN", "starting_structure": "a guess, made by putting other elements into a known structure and scaling its cell"}, "ground_state": {"method": "r²SCAN", "program": "our DFT code", "energy_above_hull_meV_per_atom": 79, "magnetic_order": "none"}, "notes_on_the_results": {"notes": ["Within 1.5 eV of the Fermi level the density of states, per eV and atom and averaged over about 0.1 eV, is highest (0.97) at +1.20 eV. Within 1.5 eV of the Fermi level it is lowest (0.22) at +0.85 eV."]}, "run_times": {"this_property": ["Our DFT code, r²SCAN single point with density of states (9 atoms, 256 k-points, 1,568-point k-mesh for the density of states): 35 s on 16 vCPUs (Intel Xeon)."]}}